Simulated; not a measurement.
{"property": "nucleation of a metal on a surface: a small cluster, flat against heaped", "metal": "Pt", "atoms": 6, "substrate": "bare WC(0001), ending in W", "series": ["Pt clusters on bare WC(0001), ending in W, by the number of atoms", "Clusters of 6 atoms on bare WC(0001), ending in W, by the metal", "Clusters of 6 Pt atoms, by the substrate"], "slab": "The slab was cut from the bulk crystal, with 7 atomic layers, and W outermost on both sides. The lowest 3 are held at the bulk's places. Its cell has 84 atoms.", "method": "Plane-wave PAW DFT, with a dipole correction, a 3×3 k-mesh and 0.15 eV of Gaussian smearing, from which the energies are extrapolated to none. r²SCAN+rVV10 (cutoff 570 eV) chose the structures. RPBE (420 eV) and PBEsol (420 eV) relaxed those again wherever they give a value, with no wider search. All are on r²SCAN+rVV10's lattice. In the DFT code each final energy had a search for lower electronic states with collinear spins, which doesn't try every magnetic order. There is no spin–orbit, zero-point or thermal term, and no vibrations were calculated. The free atom is in each method's lowest state, which needn't be the real atom's.", "search": "The learned potentials PET-MAD-S v1.6.0 and PET-OMat-S v1.0.0 (with D3) and a third one relaxed 530 random, grown and altered starts, and any that split or came within 4.3 Å of its periodic image was dropped. r²SCAN+rVV10 at 450 eV on a 2×2 k-mesh shifted off Γ began to relax 23 of their low structures, and went on with 6, of which 2 had the full settings. A potential also chose some of the relaxations' steps, but every structure here ends on DFT's own forces (at most 0.06 eV/Å, or 0.08 in the other relaxed methods).", "definitions": "A cluster is heaped if an atom sits on top of others, or stands over 1.2 Å above one and clearly further from the slab, so an upright one counts. Any other is called flat, and can be tilted, puckered or even three-dimensional. Either may be a saddle. One under which a bond of the slab has parted counts apart, as reacted. Reactions, alloying and defects weren't searched for. But for their difference, the energies are of the lower of flat and heaped, and a positive binding is a gain.", "known_errors": "This method missed our own marks against measurements. In r²SCAN+rVV10, dimers' binding on metals had a median error of 47% (0.09 eV; always guessing the measured median gives 34%), too strong in 6 of 14, with the right sign in 10 of 11 changes over 0.1 eV. Lone atoms' binding, nearly all on metals, had a median error of 26% (0.53 eV; always guessing the measured median gives 15%), too strong in 21 of 26, with the right sign in 48 of 62 changes over 0.1 eV. Whether the flat cluster of six is the lower gave the observed wetting in 50 of 59 pairs, and wrongly said 'wets' in 9 and 'does not wet' in 0, while guessing that metals alone are wetted gets 50. No nitride, silica or passivated face was among these. A search of twice the effort from another seed, on 25 random pairs of this sort, ended over 0.1 eV lower for 8 of 129 structures and as much higher for 1 (by at most 1.2 eV, or 11% of that one's binding against free atoms). It found 6 forms that the first hadn't, and missed 3. With a denser mesh (and a metal one layer thicker) or a wider sheet, the binding per atom of 12 clusters of four against free atoms moved by at most 0.09 eV (2%). Heaped less flat moved by at most 0.11 eV (10% of its mean size), but for one case whose new search missed the lowest heap, by 2.0 eV.", "doubts": ["Some of these results are doubtful; see the notes after them."], "energies_eV": {"heaped less flat, for the whole cluster (positive if flat is lower)": {"r²SCAN+rVV10": 1.84, "RPBE": 1.44, "PBEsol": 1.82}, "binding per atom, against lone adatoms": {"r²SCAN+rVV10": 0.15, "RPBE": 0.0, "PBEsol": 0.19}, "binding of the last atom, against a lone adatom": {"r²SCAN+rVV10": 0.28, "RPBE": -0.11, "PBEsol": 0.51}, "energy per atom over the bulk metal": {"r²SCAN+rVV10": -0.74, "RPBE": -0.86, "PBEsol": -0.74}, "binding per atom, against free atoms": {"r²SCAN+rVV10": 6.85, "RPBE": 5.69, "PBEsol": 7.15}, "binding against two clusters, of 4 and 2 atoms": {"r²SCAN+rVV10": 0.41, "RPBE": -0.03, "PBEsol": 0.6}, "binding against two clusters, of 3 and 3 atoms": {"r²SCAN+rVV10": 0.4, "RPBE": -0.06, "PBEsol": 0.56}}, "agreement_on_the_sign": {"heaped less flat, for the whole cluster (positive if flat is lower)": "all 3 methods agree", "binding per atom, against lone adatoms": "too close to tell, as a value is within 0.04 eV of zero"}, "structures_in_r²SCAN+rVV10": {"surface_cell_ang": [[10.07, 0.0], [-5.04, 8.72]], "flat": {"shape": "planar", "raised_atoms": 0, "distances_between_neighbours_ang": [2.81, 2.81, 2.81, 2.81, 2.81, 2.81, 2.87, 2.87, 2.87], "each_atom's_nearest_in_the_slab_ang": ["W 2.60, W 2.66, W 2.66", "W 2.60, W 2.66, W 2.66", "W 2.60, W 2.66, W 2.66", "W 2.54, W 2.54, W 2.64", "W 2.54, W 2.54, W 2.65", "W 2.54, W 2.54, W 2.65"], "heights_over_the_clean_slab's_highest_atom_but_H_ang": [2.05, 2.05, 2.05, 1.94, 1.94, 1.94], "largest_move_of_a_slab_atom_but_H_ang": 0.08, "bader_charge_e": -3.94, "atoms'_Hirshfeld_moments_muB": [0.0, 0.0, 0.0, 0.0, 0.0, 0.0], "moment_of_the_cell_muB": 0.0, "work_function_eV": 4.33, "binding_within_the_cluster_lifted_off_and_frozen_eV": 15.82, "binding_of_that_frozen_cluster_to_the_slab_eV": 25.29, "distance_to_its_periodic_image_ang": 5.2, "atoms_from_its_middle_ang": ["Pt -0.83 -1.44 0.06", "Pt -0.83 1.44 0.05", "Pt 1.66 0.00 0.05", "Pt 1.62 2.81 -0.05", "Pt 1.62 -2.81 -0.05", "Pt -3.24 0.00 -0.05"], "nearest_slab_atoms_ang": ["W -2.55 -1.53 -1.97", "W -0.05 -2.97 -1.97", "W 2.60 -1.44 -1.97", "W -0.05 2.97 -1.97", "W 2.60 1.44 -1.97", "W -2.55 1.53 -1.97", "W 0.00 0.00 -1.95", "W 2.53 4.38 -1.98", "W 2.53 -4.38 -1.98", "W -5.05 0.00 -1.98", "C 1.68 2.91 -3.33", "C -3.36 0.00 -3.33", "C 1.68 -2.91 -3.33", "C -0.85 1.47 -3.34", "C 1.69 0.00 -3.34", "C -0.85 -1.47 -3.34"]}, "heaped": {"shape": "three-dimensional", "raised_atoms": 1, "distances_between_neighbours_ang": [2.59, 2.6, 2.6, 2.85, 2.85, 2.9, 2.9, 2.9, 2.97, 2.98], "each_atom's_nearest_in_the_slab_ang": ["W 2.58, W 2.59, W 2.61", "W 2.62, W 2.62, W 2.63", "W 3.93", "W 2.58, W 2.59, W 2.61", "W 2.57, W 2.57, W 2.60", "W 2.57, W 2.57, W 2.60"], "heights_over_the_clean_slab's_highest_atom_but_H_ang": [1.99, 2.01, 3.96, 1.99, 1.94, 1.94], "largest_move_of_a_slab_atom_but_H_ang": 0.1, "bader_charge_e": -3.49, "atoms'_Hirshfeld_moments_muB": [0.0, 0.0, 0.0, 0.0, 0.0, 0.0], "moment_of_the_cell_muB": 0.0, "work_function_eV": 4.63, "binding_within_the_cluster_lifted_off_and_frozen_eV": 16.11, "binding_of_that_frozen_cluster_to_the_slab_eV": 23.17, "distance_to_its_periodic_image_ang": 5.1, "atoms_from_its_middle_ang": ["Pt -1.43 1.45 -0.32", "Pt 1.17 0.00 -0.29", "Pt -0.54 0.00 1.66", "Pt -1.43 -1.45 -0.32", "Pt 1.12 -2.84 -0.36", "Pt 1.12 2.84 -0.36"], "nearest_slab_atoms_ang": ["W -0.60 2.97 -2.27", "W -0.60 -2.97 -2.27", "W 2.08 -1.44 -2.28", "W 2.08 1.44 -2.28", "W -0.56 0.00 -2.27", "W -3.11 -1.48 -2.29", "W -3.11 1.48 -2.29", "W 1.99 -4.37 -2.28", "W 1.99 4.37 -2.28", "C 1.15 -2.91 -3.64", "C 1.15 2.91 -3.64", "C -1.38 -1.46 -3.65", "C -1.38 1.46 -3.65", "C 1.17 0.00 -3.64"]}}, "lone_adatom": {"binding_against_the_free_atom_eV": {"r²SCAN+rVV10": 6.7, "RPBE": 5.69, "PBEsol": 6.97}, "in_r²SCAN+rVV10": {"each_atom's_nearest_in_the_slab_ang": ["W 2.56, W 2.56, W 2.56"], "heights_over_the_clean_slab's_highest_atom_but_H_ang": [1.92], "largest_move_of_a_slab_atom_but_H_ang": 0.06, "bader_charge_e": -0.77, "atoms'_Hirshfeld_moments_muB": [0.0], "moment_of_the_cell_muB": 0.0, "work_function_eV": 4.68}}, "free_atom's_unpaired_electrons": {"r²SCAN+rVV10": 2.0, "RPBE": 2.0, "PBEsol": 2.0}, "bulk_metal_cohesive_energy_eV": {"r²SCAN+rVV10": 6.11, "RPBE": 4.83, "PBEsol": 6.41}, "clean_slab_in_r²SCAN+rVV10": {"work_function_eV": 5.18}, "other_runs": "Those of the lone adatom, the clean slab and the other references are in this pair's record of two atoms, and each smaller cluster's in its own.", "notes_on_the_results": {"doubts": ["With 4, 5 and 6 Pt a learned potential gave a lower structure that came too near its periodic image, such as an endless chain, so a larger cell may hold a lower and longer shape.", "The program questioned the state or energy of the free atom in PBEsol (fractionally_occupied_shell)."]}, "run_times": ["relaxations with a learned potential, and not DFT, 5 runs (90 atoms): 1 to 24 s each on one shared H100.", "search for a cluster's structures on the learned potential PET-MAD-S v1.6.0 (90 atoms): 631 s on 8 vCPUs (AMD EPYC).", "search for a cluster's structures on the learned potential PET-OMat-S v1.0.0 (90 atoms): 240 s on 8 vCPUs (Intel Xeon).", "r²SCAN+rVV10 points of a first look at a cluster, in the DFT code, 10 runs (90 atoms): 74 to 190 s each on 8 vCPUs (AMD EPYC, AMD EPYC 9755, Intel Xeon).", "r²SCAN+rVV10 points of a first look at a cluster (first steps chosen on PET-OMat-S v1.0.0, corrected to them), in the DFT code, 9 runs (90 atoms): 90 to 217 s each on 8 vCPUs (AMD EPYC, AMD EPYC 9755, Intel Xeon).", "r²SCAN+rVV10 points of a first look at a cluster (first steps chosen on PET-MAD-S v1.6.0, corrected to them), in the DFT code, 4 runs (90 atoms): 97 to 273 s each on 8 vCPUs (AMD EPYC, Intel Xeon).", "r²SCAN+rVV10 points that relax a cluster (first steps chosen on PET-MAD-S v1.6.0, corrected to them), in the DFT code (90 atoms): 134 s on 8 vCPUs (Intel Xeon).", "r²SCAN+rVV10 points that relax a cluster (first steps chosen on PET-OMat-S v1.0.0, corrected to them), in the DFT code (90 atoms): 144 s on 8 vCPUs (AMD EPYC).", "r²SCAN+rVV10 points that relax a cluster, with the search for lower states, in the DFT code (90 atoms): 1,038 s on 16 vCPUs (Intel Xeon).", "r²SCAN+rVV10 points that relax a cluster, with the search for lower states (first steps chosen on PET-MAD-S v1.6.0, corrected to them), in the DFT code (90 atoms): 1,916 s on 16 vCPUs (Intel Xeon).", "RPBE points that relax a cluster, with the search for lower states, in the DFT code (90 atoms): 325 s on 16 vCPUs (Intel Xeon).", "PBEsol points that relax a cluster, with the search for lower states, in the DFT code (90 atoms): 321 s on 16 vCPUs (AMD EPYC).", "r²SCAN+rVV10 single points of a cluster lifted off its slab, with the search for lower states, in the DFT code, 2 runs (6 atoms): 470 to 959 s each on 8 vCPUs (AMD EPYC 9755, Intel Xeon).", "RPBE points that relax a cluster, with the search for lower states (first steps chosen on PET-MAD-S v1.6.0, corrected to them), in the DFT code (90 atoms): 287 s on 16 vCPUs (Intel Xeon 6975P-C).", "PBEsol points that relax a cluster, with the search for lower states (first steps chosen on PET-MAD-S v1.6.0, corrected to them), in the DFT code (90 atoms): 497 s on 16 vCPUs (Intel Xeon)."]}